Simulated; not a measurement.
{"series": "Fe clusters on TiN(111), with a full layer of NH in the places of the next N", "what_changes": "the number of atoms", "about": "These values are gathered from the members' own records, and the series may have further members that aren't given here. A pair of members is compared in the methods that have both. The methods disagree on it if two put it in opposite orders, each by more than any stated margin, and it's otherwise too close to tell if one is within that margin. Signs are counted likewise. A percentage is null where the mean size is within the margin. Agreement between methods doesn't show that they're right.", "quantities": [{"quantity": "heaped less flat, for the whole cluster (positive if flat is lower), in eV", "methods_and_checks": ["Slab DFT in our DFT code, on the lowest flat and heaped clusters that a search with learned potentials and DFT found. Each semilocal method relaxed those, and any hybrid's or VASP's values are single points. A positive binding is a gain. One that breaks or much stretches a bond of the slab counts as reacted, and is used only where no other was found, or where most clusters react. A cluster is heaped if an atom sits on top of others, or stands over 1.2 Å above one and clearly further from the slab, so an upright one counts. Any other is called flat, and can be tilted, puckered or even three-dimensional. Either may be a saddle. This method missed our own marks against measurements. In r²SCAN+rVV10, dimers' binding on metals had a median error of 47% (0.09 eV; always guessing the measured median gives 34%), too strong in 6 of 14, with the right sign in 10 of 11 changes over 0.1 eV. Lone atoms' binding, nearly all on metals, had a median error of 26% (0.53 eV; always guessing the measured median gives 15%), too strong in 21 of 26, with the right sign in 48 of 62 changes over 0.1 eV. Whether the flat cluster of six is the lower gave the observed wetting in 50 of 59 pairs, and wrongly said 'wets' in 9 and 'does not wet' in 0, while guessing that metals alone are wetted gets 50. No nitride, silica or passivated face was among these. The search can miss a form's lowest cluster, and the slab, its mesh or a sheet's cell can be too small. A search of twice the effort from another seed, on 25 random pairs whose surface mostly stays intact, ended over 0.1 eV lower for 8 of 129 structures and as much higher for 1 (by at most 1.2 eV, or 11% of that one's binding against free atoms). It found 6 forms that the first hadn't, and missed 3. With a denser mesh (and a metal one layer thicker) or a wider sheet, the binding per atom of 12 clusters of four against free atoms moved by at most 0.09 eV (2%). Heaped less flat moved by at most 0.11 eV (10% of its mean size), but for one case whose new search missed the lowest heap, by 2.0 eV."], "members": [{"member": "2 atoms", "note": "A reacted structure lies 1.3 eV lower in r²SCAN+rVV10. Its own record lists doubts.", "r²SCAN+rVV10": 0.95}, {"member": "3 atoms", "note": "A reacted structure lies 0.6 eV lower in r²SCAN+rVV10. Its own record lists doubts.", "r²SCAN+rVV10": 0.69}, {"member": "4 atoms", "note": "A reacted structure lies 1.3 eV lower in r²SCAN+rVV10. Its own record lists doubts.", "r²SCAN+rVV10": -0.6}, {"member": "5 atoms", "note": "Its flat form's atoms differ in height by 1.0 Å, so that form isn't a level layer. A reacted structure lies 2.4 eV lower in r²SCAN+rVV10. Its own record lists doubts.", "r²SCAN+rVV10": -2.35, "RPBE": -2.74}], "agreement": {"margin": 0.05}}, {"quantity": "binding of the last atom, against a lone adatom, in eV", "methods_and_checks": ["Slab DFT in our DFT code, on the lowest flat and heaped clusters that a search with learned potentials and DFT found. Each semilocal method relaxed those, and any hybrid's or VASP's values are single points. A positive binding is a gain. One that breaks or much stretches a bond of the slab counts as reacted, and is used only where no other was found, or where most clusters react. A cluster is heaped if an atom sits on top of others, or stands over 1.2 Å above one and clearly further from the slab, so an upright one counts. Any other is called flat, and can be tilted, puckered or even three-dimensional. Either may be a saddle. This method missed our own marks against measurements. In r²SCAN+rVV10, dimers' binding on metals had a median error of 47% (0.09 eV; always guessing the measured median gives 34%), too strong in 6 of 14, with the right sign in 10 of 11 changes over 0.1 eV. Lone atoms' binding, nearly all on metals, had a median error of 26% (0.53 eV; always guessing the measured median gives 15%), too strong in 21 of 26, with the right sign in 48 of 62 changes over 0.1 eV. Whether the flat cluster of six is the lower gave the observed wetting in 50 of 59 pairs, and wrongly said 'wets' in 9 and 'does not wet' in 0, while guessing that metals alone are wetted gets 50. No nitride, silica or passivated face was among these. The search can miss a form's lowest cluster, and the slab, its mesh or a sheet's cell can be too small. A search of twice the effort from another seed, on 25 random pairs whose surface mostly stays intact, ended over 0.1 eV lower for 8 of 129 structures and as much higher for 1 (by at most 1.2 eV, or 11% of that one's binding against free atoms). It found 6 forms that the first hadn't, and missed 3. With a denser mesh (and a metal one layer thicker) or a wider sheet, the binding per atom of 12 clusters of four against free atoms moved by at most 0.09 eV (2%). Heaped less flat moved by at most 0.11 eV (10% of its mean size), but for one case whose new search missed the lowest heap, by 2.0 eV."], "members": [{"member": "2 atoms", "note": "A reacted structure lies 1.3 eV lower in r²SCAN+rVV10. Its own record lists doubts.", "r²SCAN+rVV10": 0.02}, {"member": "3 atoms", "note": "A reacted structure lies 0.6 eV lower in r²SCAN+rVV10. Its own record lists doubts.", "r²SCAN+rVV10": 0.47}, {"member": "4 atoms", "note": "A reacted structure lies 1.3 eV lower in r²SCAN+rVV10. Its own record lists doubts.", "r²SCAN+rVV10": 0.29}, {"member": "5 atoms", "note": "Its flat form's atoms differ in height by 1.0 Å, so that form isn't a level layer. A reacted structure lies 2.4 eV lower in r²SCAN+rVV10. Its own record lists doubts.", "r²SCAN+rVV10": -0.22, "RPBE": -0.44}, {"member": "6 atoms", "note": "A reacted structure lies 2.2 eV lower in r²SCAN+rVV10. Its own record lists doubts.", "r²SCAN+rVV10": 0.58, "RPBE": 0.73}], "agreement": {"margin": 0.05, "RPBE against r²SCAN+rVV10": {"on_each_member's_sign": {"agree": 2, "disagree": 0}, "on_each_pair's_order": {"agree": 1, "disagree": 0}, "mean_difference": -0.035, "mean_absolute_difference_as_percent_of_the_mean_size": 46.3, "mean_absolute_difference_in_changes_between_members_as_percent_of_their_mean_size": 46.3}}}, {"quantity": "energy per atom over the bulk metal, in eV", "methods_and_checks": ["Slab DFT in our DFT code, on the lowest flat and heaped clusters that a search with learned potentials and DFT found. Each semilocal method relaxed those, and any hybrid's or VASP's values are single points. A positive binding is a gain. One that breaks or much stretches a bond of the slab counts as reacted, and is used only where no other was found, or where most clusters react. A cluster is heaped if an atom sits on top of others, or stands over 1.2 Å above one and clearly further from the slab, so an upright one counts. Any other is called flat, and can be tilted, puckered or even three-dimensional. Either may be a saddle. This method missed our own marks against measurements. In r²SCAN+rVV10, dimers' binding on metals had a median error of 47% (0.09 eV; always guessing the measured median gives 34%), too strong in 6 of 14, with the right sign in 10 of 11 changes over 0.1 eV. Lone atoms' binding, nearly all on metals, had a median error of 26% (0.53 eV; always guessing the measured median gives 15%), too strong in 21 of 26, with the right sign in 48 of 62 changes over 0.1 eV. Whether the flat cluster of six is the lower gave the observed wetting in 50 of 59 pairs, and wrongly said 'wets' in 9 and 'does not wet' in 0, while guessing that metals alone are wetted gets 50. No nitride, silica or passivated face was among these. The search can miss a form's lowest cluster, and the slab, its mesh or a sheet's cell can be too small. A search of twice the effort from another seed, on 25 random pairs whose surface mostly stays intact, ended over 0.1 eV lower for 8 of 129 structures and as much higher for 1 (by at most 1.2 eV, or 11% of that one's binding against free atoms). It found 6 forms that the first hadn't, and missed 3. With a denser mesh (and a metal one layer thicker) or a wider sheet, the binding per atom of 12 clusters of four against free atoms moved by at most 0.09 eV (2%). Heaped less flat moved by at most 0.11 eV (10% of its mean size), but for one case whose new search missed the lowest heap, by 2.0 eV."], "members": [{"member": "2 atoms", "note": "A reacted structure lies 1.3 eV lower in r²SCAN+rVV10. Its own record lists doubts.", "r²SCAN+rVV10": 2.0}, {"member": "3 atoms", "note": "A reacted structure lies 0.6 eV lower in r²SCAN+rVV10. Its own record lists doubts.", "r²SCAN+rVV10": 1.85}, {"member": "4 atoms", "note": "A reacted structure lies 1.3 eV lower in r²SCAN+rVV10. Its own record lists doubts.", "r²SCAN+rVV10": 1.82, "RPBE": 1.7}, {"member": "5 atoms", "note": "Its flat form's atoms differ in height by 1.0 Å, so that form isn't a level layer. A reacted structure lies 2.4 eV lower in r²SCAN+rVV10. Its own record lists doubts.", "r²SCAN+rVV10": 1.9, "RPBE": 1.84}, {"member": "6 atoms", "note": "A reacted structure lies 2.2 eV lower in r²SCAN+rVV10. Its own record lists doubts.", "r²SCAN+rVV10": 1.82, "RPBE": 1.73}], "agreement": {"margin": 0.04, "RPBE against r²SCAN+rVV10": {"on_each_member's_sign": {"agree": 3, "disagree": 0}, "on_each_pair's_order": {"agree": 2, "disagree": 0, "too_close_to_tell": 1}, "mean_difference": -0.09, "mean_absolute_difference_as_percent_of_the_mean_size": 4.9, "mean_absolute_difference_in_changes_between_members_as_percent_of_their_mean_size": 75.0}}}]}